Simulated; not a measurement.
{"material": "Pnma GeS(100) on P6₃/mmc Sc₂O₂S(0001)", "family": "junctions of semiconductors and insulators", "design": {"substrate": "Sc2O2S", "film": "GeS", "fit": 1}, "method": "One abrupt interface between two stoichiometric slabs in vacuum, at 0 K, with the film strained to the substrate. Indices are on the axes of each space group's standard setting. Each crystal was relaxed beforehand in r²SCAN+rVV10 in VASP. The learned potential PET-MAD ranked its faces and endings, and with D3 chose the arrangement, and but for magnetic metals and some other magnets set the film's thinning and inner displacements and each slab's far face, which DFT holds as they are. r²SCAN+rVV10 in our DFT code (PAW, 480 eV, dipole correction) relaxed up to 6 Å on each side of the interface, and the same atoms of each slab alone, for up to three pairs of endings. The values are those of the pair with the highest work of separation less the cost of its two cuts, which is the potential's less what the bare slabs gain in DFT. Band edges are those of the unstrained bulk crystals in HSE06, plus any spin–orbit shift from r²SCAN in VASP, lined up by the atoms' potentials in each slab's middle, and followed to the interface along any field there.", "check_against_measurements": {"summary": "The valence offsets were compared with published measurements on 103 pairs, whatever face was measured, and the conduction offsets on 40, many of them derived from measured gaps. They were 0.91 and 0.93 eV off (root mean square). Half of the valence offsets were within 0.38 eV, but 19 missed by over 1 eV, and the worst by 3.9 eV. Sorted afterwards, those with a face that is said to be made neutral by a partly filled plane, or with a warning of a field, did no better than predicting no change, and those with a gap of over 6 eV were about 1.2 eV off. The work and the dipole are unchecked. About a fifth of the library was added after this comparison: most of its magnets, ordered alloys and semimetals, every crystal of over 24 atoms, and those with Pr, Nd or a noble gas.", "properties": {"valence offset": {"bar": "missed, with a mean error in a change of 0.92 eV, against a bar of 0.35 and 1.76 for predicting no change", "least_change_taken_as_resolved": "0.95 eV"}, "conduction offset": {"bar": "missed, with a mean error in a change of 0.70 eV, against a bar of 0.35 and 1.42 for predicting no change", "least_change_taken_as_resolved": "0.95 eV"}}}, "warnings": ["Nothing tests how far the two crystals would react in time, or whether this interface could be grown. Other faces, endings or oxygen contents can give very different values."], "substrate": {"formula": "Sc2O2S", "space_group": "P6_3/mmc", "lattice_lengths_A": [3.527, 3.527, 12.538], "face": "(0001)", "cells_in_the_ending": 1, "outer_planes_before_relaxing": "O, Sc at 0.5 Å, S at 2.3 Å", "on_the_relaxed_bare_face": "each element's outermost atom lies at a depth of 0.0 Å for O, 0.6 Å for Sc and 2.4 Å for S", "hse06_gap_eV": 3.24, "r2scan_rvv10_gap_without_spin_orbit_coupling_eV": 2.39, "spin_orbit_coupling_included": false, "bare_ionisation_energy_eV": 5.94, "bare_electron_affinity_eV": 2.7}, "film": {"formula": "GeS", "space_group": "Pnma", "lattice_lengths_A": [10.519, 3.602, 4.409], "face": "(100)", "cells_in_the_ending": 1, "outer_planes_before_relaxing": "GeS, GeS at 2.5 Å", "on_the_relaxed_bare_face": "each element's outermost atom lies at a depth of 0.0 Å for Ge and 0.3 Å for S", "note": "The lattice lengths are the unstrained crystal's, and the bare levels the strained film's.", "hse06_gap_eV": 1.69, "r2scan_rvv10_gap_without_spin_orbit_coupling_eV": 1.3, "spin_orbit_coupling_included": true, "bare_ionisation_energy_eV": 5.22, "bare_electron_affinity_eV": 3.53}, "fit": "4 cells of GeS(100) on 6 of Sc₂O₂S(0001), with [010] along [11-20], in 64.7 Å² and 170 atoms; the film is strained by +3.9% and −2.1% in the plane and +0.0% along its normal", "values": {"valence_offset_eV": 0.63, "conduction_offset_eV": -0.92, "work_of_separation_J_per_m2": 0.37, "shortest_distance_across_A": 2.71, "interface_dipole_eV": -0.09, "alignment": "straddling (type I), with the lower conduction edge in GeS and the higher valence edge in GeS"}, "standard_errors": {}, "definitions": {"valence_offset_eV": "The film's valence edge less the substrate's.", "conduction_offset_eV": "The film's conduction edge less the substrate's.", "work_of_separation_J_per_m2": "The energy to part the interface into two relaxed slabs, with the film still strained.", "shortest_distance_across_A": "The shortest distance between an atom of the substrate and one of the film.", "interface_dipole_eV": "How far joining raises the film's levels against the substrate's, from where a common vacuum level puts them."}, "search": ["the learned potential PET-MAD, with D3's dispersion, relaxed 32 placings, and has a work of separation of 0.41 J/m² for this one", "Sc₂O₂S ends, before relaxing and in one cell of its face, in O, Sc at 0.5 Å, S at 2.3 Å", "GeS ends, before relaxing and in one cell of its face, in GeS, GeS at 2.5 Å"], "other_endings": [], "bonding": "shortest distance across 2.71 Å (Ge–O, the film's atom first); contacts within 1.17 times their covalent radii and 0.7 Å of both atoms' shortest: Ge–Sc 1.5 per nm² at 3.11 Å", "structure": {"cell_A": [[3.527, 0.0, 0.0], [0.0, 18.329, 0.0], [0.0, 0.0, 57.6]], "symbols": "O Sc S Sc O O Sc S Sc O O Sc S Sc O O Sc S Sc O O Sc S Sc O O Sc S Sc O O Sc S Sc O O Sc S Sc O O Sc S Sc O O Sc S Sc O O Sc S Sc O O Sc S Sc O O Sc S Sc O O Sc S Sc O O Sc S Sc O O Sc S Sc O O Sc S Sc O O Sc S Sc O Ge S S Ge Ge S S Ge Ge S S Ge Ge S S Ge Ge S S Ge Ge S S Ge Ge S S Ge Ge S S Ge Ge S S Ge Ge S S Ge Ge S S Ge Ge S S Ge Ge S S Ge Ge S S Ge Ge S S Ge Ge S S Ge Ge S S Ge Ge S S Ge Ge S S Ge Ge S S Ge", "substrate_atoms": 90, "positions_from_the_learned_potential_A": [[3.52, 2.04, 6.88], [1.76, 1.02, 7.45], [3.52, 18.33, 9.24], [1.76, 1.02, 11.02], [3.52, 2.04, 11.54], [1.76, 1.02, 13.17], [-0.0, 2.04, 13.69], [0.0, 0.0, 15.49], [-0.0, 2.04, 17.28], [1.76, 1.02, 17.8], [3.53, 2.03, 19.43], [1.76, 1.02, 19.93], [3.53, 0.0, 21.74], [1.76, 1.04, 23.49], [0.0, 2.06, 24.05], [1.76, 5.09, 6.88], [3.52, 4.07, 7.45], [1.76, 3.05, 9.24], [3.52, 4.07, 11.02], [1.76, 5.09, 11.54], [-0.0, 4.07, 13.17], [1.76, 5.09, 13.69], [1.76, 3.05, 15.49], [1.76, 5.09, 17.28], [-0.0, 4.07, 17.8], [1.76, 5.09, 19.43], [3.53, 4.08, 19.93], [1.76, 3.06, 21.72], [3.53, 4.07, 23.49], [1.76, 5.08, 24.09], [3.52, 8.15, 6.88], [1.76, 7.13, 7.45], [3.52, 6.11, 9.24], [1.76, 7.13, 11.02], [3.52, 8.15, 11.54], [1.76, 7.13, 13.17], [-0.0, 8.15, 13.69], [-0.0, 6.11, 15.49], [-0.0, 8.15, 17.28], [1.76, 7.13, 17.8], [3.53, 8.15, 19.43], [1.76, 7.13, 19.94], [3.52, 6.1, 21.74], [1.76, 7.12, 23.52], [3.52, 8.12, 24.09], [1.76, 11.2, 6.88], [3.52, 10.18, 7.45], [1.76, 9.16, 9.24], [3.52, 10.18, 11.02], [1.76, 11.2, 11.54], [3.53, 10.18, 13.17], [1.76, 11.2, 13.69], [1.76, 9.16, 15.49], [1.76, 11.2, 17.28], [3.53, 10.18, 17.8], [1.76, 11.2, 19.44], [3.53, 10.18, 19.94], [1.76, 9.15, 21.73], [3.53, 10.17, 23.5], [1.76, 11.17, 24.05], [3.52, 14.26, 6.88], [1.76, 13.24, 7.45], [3.52, 12.22, 9.24], [1.76, 13.24, 11.02], [3.52, 14.26, 11.54], [1.76, 13.24, 13.17], [-0.0, 14.26, 13.69], [-0.0, 12.22, 15.49], [-0.0, 14.26, 17.28], [1.76, 13.24, 17.8], [3.53, 14.26, 19.44], [1.76, 13.24, 19.95], [3.52, 12.23, 21.75], [1.76, 13.2, 23.56], [3.52, 14.25, 24.14], [1.76, 17.31, 6.88], [3.52, 16.29, 7.45], [1.76, 15.27, 9.24], [3.52, 16.29, 11.02], [1.76, 17.31, 11.54], [3.53, 16.29, 13.17], [1.76, 17.31, 13.69], [1.76, 15.27, 15.49], [1.76, 17.31, 17.28], [3.53, 16.29, 17.8], [1.76, 17.31, 19.44], [3.53, 16.29, 19.94], [1.76, 15.27, 21.77], [3.53, 16.31, 23.5], [1.77, 17.33, 24.09], [1.73, 12.1, 50.72], [3.5, 10.5, 50.4], [1.73, 12.77, 48.4], [3.5, 14.38, 48.08], [1.73, 10.94, 45.36], [3.5, 12.55, 45.07], [1.73, 14.84, 43.02], [3.49, 13.23, 42.72], [1.73, 12.04, 40.1], [3.49, 10.42, 39.8], [1.72, 12.72, 37.76], [3.48, 14.34, 37.45], [1.73, 10.94, 34.84], [3.5, 12.55, 34.55], [1.73, 14.84, 32.5], [3.49, 13.23, 32.2], [1.73, 12.14, 29.09], [3.5, 10.51, 28.8], [1.74, 12.99, 26.78], [3.5, 14.67, 26.73], [1.73, 7.52, 50.72], [3.5, 5.91, 50.4], [1.73, 8.19, 48.4], [3.5, 9.8, 48.08], [1.73, 6.36, 45.36], [3.5, 7.97, 45.07], [1.73, 10.26, 43.02], [3.49, 8.64, 42.72], [1.73, 7.46, 40.1], [3.49, 5.84, 39.8], [1.72, 8.14, 37.76], [3.48, 9.75, 37.45], [1.73, 6.36, 34.84], [3.5, 7.97, 34.55], [1.73, 10.26, 32.5], [3.49, 8.64, 32.2], [1.74, 7.53, 29.38], [3.5, 5.9, 29.16], [1.75, 8.07, 26.98], [3.51, 9.64, 26.56], [1.73, 2.94, 50.72], [3.5, 1.33, 50.4], [1.73, 3.6, 48.4], [3.5, 5.21, 48.08], [1.73, 1.78, 45.36], [3.5, 3.39, 45.07], [1.73, 5.67, 43.02], [3.49, 4.06, 42.72], [1.73, 2.88, 40.1], [3.49, 1.26, 39.8], [1.72, 3.56, 37.76], [3.48, 5.17, 37.45], [1.73, 1.78, 34.84], [3.5, 3.39, 34.55], [1.73, 5.67, 32.5], [3.49, 4.06, 32.2], [1.73, 2.9, 29.53], [3.5, 1.28, 29.28], [1.74, 3.53, 27.18], [3.5, 5.15, 26.85], [1.73, 16.69, 50.72], [3.5, 15.08, 50.4], [1.73, 17.35, 48.4], [3.5, 0.63, 48.08], [1.73, 15.52, 45.36], [3.5, 17.13, 45.07], [1.73, 1.09, 43.02], [3.49, 17.81, 42.72], [1.73, 16.62, 40.1], [3.49, 15.01, 39.8], [1.72, 17.3, 37.76], [3.48, 0.59, 37.45], [1.73, 15.52, 34.84], [3.5, 17.13, 34.55], [1.73, 1.09, 32.5], [3.49, 17.81, 32.2], [1.73, 16.53, 29.66], [3.5, 14.94, 29.26], [1.74, 17.29, 27.35], [3.5, 0.56, 26.99]], "relaxed_positions_A": [[3.52, 2.04, 6.88], [1.76, 1.02, 7.45], [3.52, 18.33, 9.24], [1.76, 1.02, 11.02], [3.52, 2.04, 11.54], [1.76, 1.02, 13.17], [0.0, 2.04, 13.69], [0.0, 0.0, 15.49], [0.0, 2.04, 17.28], [1.76, 1.02, 17.8], [3.53, 2.03, 19.42], [1.76, 1.02, 19.94], [3.53, -0.0, 21.73], [1.76, 1.03, 23.5], [-0.0, 2.05, 24.05], [1.76, 5.09, 6.88], [3.52, 4.07, 7.45], [1.76, 3.05, 9.24], [3.52, 4.07, 11.02], [1.76, 5.09, 11.54], [0.0, 4.07, 13.17], [1.76, 5.09, 13.69], [1.76, 3.05, 15.49], [1.76, 5.09, 17.28], [0.0, 4.07, 17.8], [1.76, 5.09, 19.42], [3.53, 4.07, 19.94], [1.76, 3.05, 21.72], [3.53, 4.07, 23.5], [1.76, 5.07, 24.07], [3.52, 8.15, 6.88], [1.76, 7.13, 7.45], [3.52, 6.11, 9.24], [1.76, 7.13, 11.02], [3.52, 8.15, 11.54], [1.76, 7.13, 13.17], [0.0, 8.15, 13.69], [0.0, 6.11, 15.49], [0.0, 8.15, 17.28], [1.76, 7.13, 17.8], [3.53, 8.14, 19.42], [1.76, 7.13, 19.95], [3.53, 6.1, 21.73], [1.76, 7.11, 23.54], [3.52, 8.12, 24.08], [1.76, 11.2, 6.88], [3.52, 10.18, 7.45], [1.76, 9.16, 9.24], [3.52, 10.18, 11.02], [1.76, 11.2, 11.54], [3.53, 10.18, 13.17], [1.76, 11.2, 13.69], [1.76, 9.16, 15.49], [1.76, 11.2, 17.28], [3.53, 10.18, 17.8], [1.76, 11.2, 19.43], [3.53, 10.18, 19.95], [1.76, 9.15, 21.73], [3.52, 10.17, 23.52], [1.76, 11.17, 24.04], [3.52, 14.26, 6.88], [1.76, 13.24, 7.45], [3.52, 12.22, 9.24], [1.76, 13.24, 11.02], [3.52, 14.26, 11.54], [1.76, 13.24, 13.17], [0.0, 14.26, 13.69], [0.0, 12.22, 15.49], [0.0, 14.26, 17.28], [1.76, 13.24, 17.8], [3.53, 14.26, 19.43], [1.76, 13.23, 19.96], [3.53, 12.22, 21.74], [1.76, 13.19, 23.56], [3.52, 14.24, 24.11], [1.76, 17.31, 6.88], [3.52, 16.29, 7.45], [1.76, 15.27, 9.24], [3.52, 16.29, 11.02], [1.76, 17.31, 11.54], [3.53, 16.29, 13.17], [1.76, 17.31, 13.69], [1.76, 15.27, 15.49], [1.76, 17.31, 17.28], [3.53, 16.29, 17.8], [1.76, 17.31, 19.43], [3.53, 16.29, 19.95], [1.76, 15.27, 21.76], [3.53, 16.3, 23.52], [1.76, 17.32, 24.08], [1.75, 12.22, 50.67], [3.51, 10.61, 50.34], [1.75, 12.89, 48.34], [3.51, 14.49, 48.02], [1.74, 11.06, 45.3], [3.51, 12.67, 45.01], [1.74, 14.96, 42.96], [3.51, 13.34, 42.66], [1.75, 12.16, 40.04], [3.51, 10.54, 39.74], [1.73, 12.84, 37.7], [3.5, 14.45, 37.4], [1.74, 11.06, 34.79], [3.51, 12.67, 34.49], [1.74, 14.96, 32.44], [3.51, 13.34, 32.14], [1.74, 12.17, 29.13], [3.51, 10.55, 28.83], [1.74, 13.03, 26.82], [3.51, 14.69, 26.78], [1.75, 7.64, 50.67], [3.51, 6.03, 50.34], [1.75, 8.3, 48.34], [3.51, 9.91, 48.02], [1.74, 6.47, 45.3], [3.51, 8.09, 45.01], [1.74, 10.37, 42.96], [3.51, 8.76, 42.66], [1.75, 7.58, 40.04], [3.51, 5.96, 39.74], [1.73, 8.25, 37.7], [3.5, 9.87, 37.4], [1.74, 6.47, 34.79], [3.51, 8.09, 34.49], [1.74, 10.37, 32.44], [3.51, 8.76, 32.14], [1.74, 7.55, 29.38], [3.51, 5.92, 29.17], [1.75, 8.09, 26.97], [3.51, 9.66, 26.59], [1.75, 3.06, 50.67], [3.51, 1.45, 50.34], [1.75, 3.72, 48.34], [3.51, 5.33, 48.02], [1.74, 1.89, 45.3], [3.51, 3.5, 45.01], [1.74, 5.79, 42.96], [3.51, 4.18, 42.66], [1.75, 2.99, 40.04], [3.51, 1.38, 39.74], [1.73, 3.67, 37.7], [3.5, 5.29, 37.4], [1.74, 1.89, 34.79], [3.51, 3.5, 34.49], [1.74, 5.79, 32.44], [3.51, 4.18, 32.14], [1.74, 2.95, 29.56], [3.51, 1.33, 29.32], [1.74, 3.55, 27.19], [3.51, 5.15, 26.87], [1.75, 16.8, 50.67], [3.51, 15.19, 50.34], [1.75, 17.47, 48.34], [3.51, 0.75, 48.02], [1.74, 15.64, 45.3], [3.51, 17.25, 45.01], [1.74, 1.21, 42.96], [3.51, 17.92, 42.66], [1.75, 16.74, 40.04], [3.51, 15.12, 39.74], [1.73, 17.42, 37.7], [3.5, 0.71, 37.4], [1.74, 15.64, 34.79], [3.51, 17.25, 34.49], [1.74, 1.21, 32.44], [3.51, 17.92, 32.14], [1.74, 16.57, 29.67], [3.51, 14.98, 29.25], [1.74, 17.35, 27.37], [3.5, 0.6, 27.03]], "largest_force_eV_per_A": 0.074}, "run_times": ["structure search with the learned potential PET-MAD and D3 (170 atoms): 337 s on 16 vCPUs (AMD EPYC).", "r²SCAN+rVV10 potentials and edges of a bulk crystal in our DFT code, 2 runs (8 to 10 atoms): 6 to 7 s each on 16 vCPUs (Intel Xeon).", "HSE06 band edges of a bulk crystal in our DFT code, 2 runs (8 to 10 atoms): 6 to 10 s each on 16 vCPUs (AMD EPYC).", "r²SCAN+rVV10 relaxation of a slab in our DFT code, 3 runs (80 to 170 atoms): 164 to 1,260 s each on 16 vCPUs (Intel Xeon).", "r²SCAN+rVV10 single point of a slab in our DFT code, 3 runs (80 to 170 atoms): 53 to 315 s each on 16 vCPUs (Intel Xeon)."]}